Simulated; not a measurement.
{"material": "P-1 In₄Sn₃O₁₂(001) on R-3m Sr₂NBr(0001)", "family": "junctions of semiconductors and insulators", "design": {"substrate": "Sr2NBr", "film": "In4Sn3O12", "fit": 1}, "method": "One abrupt interface between two stoichiometric slabs in vacuum, at 0 K, with the film strained to the substrate. Indices are on the axes of each space group's standard setting. Each crystal was relaxed beforehand in r²SCAN+rVV10 in VASP. The learned potential PET-MAD ranked its faces and endings, and with D3 chose the arrangement, and but for magnetic metals and some other magnets set the film's thinning and inner displacements and each slab's far face, which DFT holds as they are. r²SCAN+rVV10 in our DFT code (PAW, 480 eV, dipole correction) relaxed up to 6 Å on each side of the interface, and the same atoms of each slab alone, for up to three pairs of endings. The values are those of the pair with the highest work of separation less the cost of its two cuts, which is the potential's less what the bare slabs gain in DFT. Band edges are those of the unstrained bulk crystals in HSE06, plus any spin–orbit shift from r²SCAN in VASP, lined up by the atoms' potentials in each slab's middle, and followed to the interface along any field there.", "check_against_measurements": {"summary": "The valence offsets were compared with published measurements on 103 pairs, whatever face was measured, and the conduction offsets on 40, many of them derived from measured gaps. They were 0.91 and 0.93 eV off (root mean square). Half of the valence offsets were within 0.38 eV, but 19 missed by over 1 eV, and the worst by 3.9 eV. Sorted afterwards, those with a face that is said to be made neutral by a partly filled plane, or with a warning of a field, did no better than predicting no change, and those with a gap of over 6 eV were about 1.2 eV off. The work and the dipole are unchecked. About a fifth of the library was added after this comparison: most of its magnets, ordered alloys and semimetals, every crystal of over 24 atoms, and those with Pr, Nd or a noble gas.", "properties": {"valence offset": {"bar": "missed, with a mean error in a change of 0.92 eV, against a bar of 0.35 and 1.76 for predicting no change", "least_change_taken_as_resolved": "0.95 eV"}, "conduction offset": {"bar": "missed, with a mean error in a change of 0.70 eV, against a bar of 0.35 and 1.42 for predicting no change", "least_change_taken_as_resolved": "0.95 eV"}}}, "known_limit": "Our DFT code often warns that a k-mesh, which is shifted off Γ, lacks the crystal's symmetry. For 107 bulk crystals with that warning, the HSE06 gaps were within 0.1 eV of VASP's. Its effect on the slabs is untested.", "warnings": ["Only those faces of In₄Sn₃O₁₂ that have small cells were tried, so it may have one of lower energy.", "In₄Sn₃O₁₂ is an ordered cell, which stands for a crystal whose mixed atoms are usually disordered.", "Nothing tests how far the two crystals would react in time, or whether this interface could be grown. Other faces, endings or oxygen contents can give very different values."], "caution": "Some of these results are doubtful; see the notes after them.", "substrate": {"formula": "Sr2NBr", "space_group": "R-3m", "lattice_lengths_A": [3.923, 3.923, 21.849], "face": "(0001)", "cells_in_the_ending": 2, "outer_planes_before_relaxing": "Br, Sr₂ at 2.3 Å", "on_the_relaxed_bare_face": "each element's outermost atom lies at a depth of 0.0 Å for Br, 2.1 Å for Sr and 3.5 Å for N", "hse06_gap_eV": 2.88, "r2scan_rvv10_gap_without_spin_orbit_coupling_eV": 2.2, "spin_orbit_coupling_included": true, "bare_ionisation_energy_eV": 5.78, "bare_electron_affinity_eV": 2.91}, "film": {"formula": "In4Sn3O12", "space_group": "P-1", "lattice_lengths_A": [6.178, 6.266, 12.492], "face": "(001)", "cells_in_the_ending": 1, "outer_planes_before_relaxing": "SnO₂, InO at 0.6 Å, O at 1.4 Å, InO at 1.9 Å", "on_the_relaxed_bare_face": "each element's outermost atom lies at a depth of 0.0 Å for O, 0.5 Å for Sn and 1.0 Å for In", "note": "The lattice lengths are the unstrained crystal's, and the bare levels the strained film's.", "hse06_gap_eV": 2.78, "r2scan_rvv10_gap_without_spin_orbit_coupling_eV": 1.78, "spin_orbit_coupling_included": true, "bare_ionisation_energy_eV": 8.29, "bare_electron_affinity_eV": 5.51}, "fit": "3 cells of In₄Sn₃O₁₂(001) on 8 of Sr₂NBr(0001), with [110] along [11-20], in 106.6 Å² and 324 atoms; the film is strained by −2.4% and −4.7% in the plane and +4.5% along its normal", "values": {"valence_offset_eV": -2.55, "conduction_offset_eV": -2.65, "work_of_separation_J_per_m2": 0.71, "shortest_distance_across_A": 2.58, "interface_dipole_eV": -0.04, "alignment": "staggered (type II), with the lower conduction edge in In₄Sn₃O₁₂ and the higher valence edge in Sr₂NBr"}, "standard_errors": {"valence_offset_eV": 0.2, "conduction_offset_eV": 0.2, "interface_dipole_eV": 0.2}, "definitions": {"valence_offset_eV": "The film's valence edge less the substrate's.", "conduction_offset_eV": "The film's conduction edge less the substrate's.", "work_of_separation_J_per_m2": "The energy to part the interface into two relaxed slabs, with the film still strained.", "shortest_distance_across_A": "The shortest distance between an atom of the substrate and one of the film.", "interface_dipole_eV": "How far joining raises the film's levels against the substrate's, from where a common vacuum level puts them.", "standard_errors": "Rough allowances for tied endings, a field in a slab, charge in r²SCAN's bands or a semimetal's gap on the k-mesh. They aren't statistical, and leave out the method's own error."}, "search": ["the learned potential PET-MAD, with D3's dispersion, relaxed 48 placings of 3 pairs of endings, and has a work of separation of 0.92 J/m² for this one", "Sr₂NBr(0001) is made neutral by a partly filled outer plane, and ends, before relaxing and in 2 cells of its face, in Br, Sr₂ at 2.3 Å", "In₄Sn₃O₁₂ ends, before relaxing and in one cell of its face, in SnO₂, InO at 0.6 Å, O at 1.4 Å, InO at 1.9 Å"], "other_endings": ["in the same DFT with In₄Sn₃O₁₂ ending in InO, O at 0.5 Å, SnO at 1.3 Å, InO₂ at 1.9 Å (the cut goes through a plane of InO₂, and leaves it partly filled, with InO), which ranks 0.06 J/m² behind: valence offset −2.42 eV, conduction offset −2.52 eV, dipole +0.12 eV and work of separation 0.68 J/m², with a bare ionisation energy of 8.32 eV for In₄Sn₃O₁₂ and In–Br nearest across (its joined cell's furthest atom, of Br, moved 3.42 Å; less sure, for charge in r²SCAN's own bands, a rearranged joined cell and a rearranged bare slab)", "in the same DFT with In₄Sn₃O₁₂ ending in InO₂, SnO at 0.7 Å, O at 1.5 Å, InO at 1.9 Å, which ranks 0.56 J/m² behind: valence offset −2.51 eV, conduction offset −2.60 eV, dipole +0.13 eV and work of separation 0.31 J/m², with a bare ionisation energy of 8.42 eV for In₄Sn₃O₁₂ and O–Sr nearest across (its joined cell's furthest atom, of Br, moved 2.02 Å; less sure, for charge in r²SCAN's own bands, a rearranged joined cell, a rearranged bare slab and the start of a reaction or of mixing)"], "bonding": "shortest distance across 2.58 Å (O–Sr, the film's atom first); contacts within 1.17 times their covalent radii and 0.7 Å of both atoms' shortest: O–Sr 4.7 per nm² at 2.58–2.65 Å, In–Br 3.8 per nm² at 2.60–2.84 Å, Sn–Br 0.9 per nm² at 2.98 Å", "structure": {"cell_A": [[3.923, -6.795, 0.0], [13.731, 3.397, 0.0], [0.0, 0.0, 60.48]], "symbols": "Br Sr Sr N N Sr Sr Br Br Sr Sr N N Sr Sr Br Br Sr Sr N N Sr Sr Br Br Sr Sr N N Sr Sr Br Br Sr Sr N N Sr Sr Br Br Sr Sr N N Sr Sr Br Br Sr Sr N N Sr Sr Br Br Sr Sr N N Sr Sr Br Br Sr Sr N N Sr Sr Br Br Sr Sr N N Sr Sr Br Br Sr Sr N N Sr Sr Br Br Sr Sr N N Sr Sr Br O O Sn O In O In O O Sn O O In O O Sn In O O O O In Sn O O In O O Sn O O In O In O Sn O O O O Sn O In O In O O Sn O O In O O Sn In O O O O In Sn O O In O O Sn O O In O In O Sn O O O O Sn O In O In O O Sn O O In O O Sn In O O O O In Sn O O In O O Sn O O In O In O Sn O O O O Sn O In O In O O Sn O O In O O Sn In O O O O In Sn O O In O O Sn O O In O In O Sn O O O O Sn O In O In O O Sn O O In O O Sn In O O O O In Sn O O In O O Sn O O In O In O Sn O O O O Sn O In O In O O Sn O O In O O Sn In O O O O In Sn O O In O O Sn O O In O In O Sn O O", "substrate_atoms": 96, "positions_from_the_learned_potential_A": [[7.8, -2.29, 6.64], [5.93, -3.37, 8.82], [15.63, -0.03, 8.73], [5.87, -1.14, 10.15], [3.94, -4.52, 10.1], [3.91, -2.28, 11.43], [7.86, -2.26, 11.45], [1.96, -3.4, 13.75], [5.88, -3.4, 13.75], [5.88, -1.13, 16.06], [3.92, -4.53, 16.06], [7.85, -2.26, 17.39], [3.92, -2.26, 17.39], [5.88, -3.4, 18.72], [1.96, -3.4, 18.72], [3.92, -4.53, 21.03], [5.88, -1.13, 21.03], [7.9, -2.31, 23.28], [3.84, -2.32, 23.36], [9.8, -3.42, 24.67], [5.92, -3.42, 24.47], [7.88, -4.54, 26.04], [3.75, -4.5, 26.28], [5.96, -3.08, 27.98], [5.84, 1.11, 6.64], [3.97, 0.02, 8.82], [13.67, 3.36, 8.73], [7.83, -4.54, 10.15], [1.98, -1.12, 10.1], [5.87, -5.67, 11.43], [5.9, 1.14, 11.45], [0.0, -0.0, 13.75], [3.92, -0.0, 13.75], [7.85, -4.53, 16.06], [1.96, -1.13, 16.06], [5.88, 1.13, 17.39], [5.88, -5.66, 17.39], [3.92, -0.0, 18.72], [0.0, -0.0, 18.72], [1.96, -1.13, 21.03], [7.85, -4.53, 21.03], [5.86, 1.14, 23.28], [5.81, -5.66, 23.43], [7.88, -0.03, 24.52], [3.91, 0.01, 24.59], [5.91, -1.2, 25.69], [2.09, -1.0, 26.2], [6.05, 0.74, 27.78], [13.68, 1.11, 6.64], [11.82, 0.02, 8.82], [7.79, -0.03, 8.73], [11.75, 2.26, 10.15], [9.82, -1.12, 10.1], [9.79, 1.12, 11.43], [13.75, 1.14, 11.45], [7.85, -0.0, 13.75], [11.77, -0.0, 13.75], [11.77, 2.26, 16.06], [9.81, -1.13, 16.06], [13.73, 1.13, 17.39], [9.81, 1.13, 17.39], [11.77, -0.0, 18.72], [7.85, -0.0, 18.72], [9.81, -1.13, 21.03], [11.77, 2.26, 21.03], [13.67, 1.23, 23.65], [9.89, 1.14, 23.44], [1.96, -3.33, 24.77], [11.71, 0.01, 24.82], [13.77, -1.06, 26.24], [9.69, -1.19, 26.15], [13.78, 1.4, 28.12], [15.64, -2.29, 6.64], [13.78, -3.37, 8.82], [9.75, -3.43, 8.73], [13.71, -1.14, 10.15], [11.78, -4.52, 10.1], [11.75, -2.28, 11.43], [15.71, -2.26, 11.45], [9.81, -3.4, 13.75], [13.73, -3.4, 13.75], [13.73, -1.13, 16.06], [11.77, -4.53, 16.06], [15.69, -2.26, 17.39], [11.77, -2.26, 17.39], [13.73, -3.4, 18.72], [9.81, -3.4, 18.72], [11.77, -4.53, 21.03], [13.73, -1.13, 21.03], [15.67, -2.23, 23.51], [11.79, -2.18, 23.47], [3.88, -6.69, 24.85], [13.72, -3.37, 24.71], [11.61, 2.53, 26.45], [11.74, -4.61, 25.86], [11.8, -2.6, 28.01], [9.43, 1.88, 53.84], [12.79, -1.98, 53.81], [8.28, 0.36, 53.3], [10.14, -0.61, 52.99], [11.13, 1.23, 52.82], [13.08, 0.87, 52.42], [12.69, -3.32, 52.22], [14.65, -3.91, 51.69], [8.21, -0.19, 51.3], [15.76, -2.4, 51.03], [17.52, -3.28, 50.75], [10.89, 0.47, 50.44], [12.91, -0.09, 50.16], [12.59, -4.45, 49.92], [15.34, -3.11, 49.11], [10.38, 1.87, 48.99], [13.65, 2.81, 48.63], [12.29, 1.3, 48.32], [7.09, -0.08, 48.38], [13.34, -3.82, 47.43], [10.11, 0.45, 47.48], [8.74, -1.03, 47.22], [12.0, -0.08, 46.8], [16.94, -3.06, 46.65], [7.87, 0.65, 45.9], [9.53, 1.98, 45.56], [11.58, 1.41, 45.44], [14.68, -2.86, 45.11], [12.54, 3.06, 44.72], [12.28, -3.58, 44.26], [11.6, -0.98, 44.14], [7.74, -0.35, 43.91], [9.39, 1.01, 43.58], [11.18, 0.49, 42.72], [12.15, 2.44, 42.72], [12.45, -4.26, 42.27], [13.78, -2.69, 42.14], [13.13, -0.08, 42.07], [10.77, -0.87, 41.12], [10.13, 1.74, 41.05], [15.37, -3.49, 40.92], [13.72, 2.27, 40.47], [12.72, -1.45, 40.46], [8.63, -0.83, 39.6], [10.28, 0.53, 39.28], [12.31, 0.03, 39.05], [11.64, 2.62, 38.93], [13.34, 1.65, 38.47], [9.23, 1.91, 38.07], [0.56, -0.1, 37.75], [14.38, -2.94, 37.62], [10.15, -0.47, 37.28], [12.85, 0.97, 36.54], [11.91, -0.88, 36.39], [9.28, 1.21, 35.97], [7.91, -0.28, 35.7], [14.49, -3.93, 35.76], [10.93, 0.26, 34.8], [17.49, -3.42, 34.85], [12.24, 1.86, 34.58], [13.55, -2.83, 34.22], [12.58, -4.63, 34.03], [15.23, -3.35, 33.16], [10.94, -0.86, 33.05], [7.12, -0.22, 32.92], [12.4, 1.11, 32.38], [8.13, 1.39, 32.19], [9.93, 0.52, 31.87], [13.13, -3.96, 31.15], [11.23, 2.27, 31.12], [16.58, -3.05, 30.43], [12.49, -2.2, 30.53], [7.75, 0.53, 30.36], [9.61, -0.1, 29.82], [10.88, 1.26, 29.24], [15.59, -2.05, 27.74], [7.47, -3.79, 53.84], [6.9, -0.85, 53.81], [6.32, -5.3, 53.3], [4.25, 0.52, 52.99], [9.17, -4.44, 52.82], [11.12, -4.79, 52.42], [6.8, -2.19, 52.22], [8.77, -2.78, 51.69], [6.24, -5.85, 51.3], [9.88, -1.27, 51.03], [11.64, -2.14, 50.75], [8.93, -5.19, 50.44], [7.03, 1.04, 50.16], [6.71, -3.32, 49.92], [9.46, -1.98, 49.11], [8.42, -3.79, 48.99], [11.69, -2.85, 48.63], [10.33, -4.36, 48.32], [5.13, -5.75, 48.38], [7.46, -2.69, 47.43], [8.15, -5.21, 47.48], [2.86, 0.1, 47.22], [6.12, 1.06, 46.8], [11.06, -1.93, 46.65], [5.91, -5.02, 45.9], [7.57, -3.68, 45.56], [9.62, -4.26, 45.44], [8.8, -1.73, 45.11], [10.57, -2.6, 44.72], [6.39, -2.44, 44.26], [5.71, 0.15, 44.14], [5.78, -6.02, 43.91], [7.43, -4.65, 43.58], [9.22, -5.17, 42.72], [10.19, -3.22, 42.72], [6.57, -3.13, 42.27], [7.89, -1.56, 42.14], [7.25, 1.05, 42.07], [4.89, 0.26, 41.12], [8.17, -3.93, 41.05], [9.48, -2.36, 40.92], [11.76, -3.39, 40.47], [6.84, -0.32, 40.46], [2.75, 0.3, 39.6], [8.32, -5.13, 39.28], [6.42, 1.16, 39.05], [9.67, -3.04, 38.93], [11.37, -4.02, 38.47], [7.26, -3.75, 38.07], [12.33, -2.36, 37.75], [8.5, -1.8, 37.62], [4.27, 0.66, 37.28], [10.89, -4.69, 36.54], [6.02, 0.25, 36.39], [7.32, -4.45, 35.97], [5.95, -5.94, 35.7], [8.61, -2.8, 35.76], [8.96, -5.41, 34.8], [11.61, -2.24, 34.81], [10.25, -3.77, 34.62], [7.6, -1.69, 34.25], [6.64, -3.51, 34.04], [9.27, -2.15, 33.24], [5.09, 0.24, 33.03], [5.18, -5.98, 32.82], [10.41, -4.36, 32.48], [6.17, -4.27, 32.17], [7.94, -5.2, 31.87], [7.06, -2.6, 31.33], [9.09, -3.28, 31.28], [10.53, -1.72, 30.81], [6.73, -1.24, 29.78], [5.8, -5.12, 30.34], [7.72, -5.76, 29.78], [8.72, -4.13, 29.43], [8.61, -1.19, 28.51], [1.58, -2.65, 53.84], [4.94, -6.51, 53.81], [14.17, -0.77, 53.3], [16.02, -1.74, 52.99], [3.29, -3.3, 52.82], [5.23, -3.66, 52.42], [0.92, -1.06, 52.22], [2.88, -1.65, 51.69], [14.09, -1.32, 51.3], [3.99, -0.13, 51.03], [5.75, -1.01, 50.75], [3.05, -4.06, 50.44], [5.07, -4.62, 50.16], [14.55, 1.21, 49.92], [3.57, -0.85, 49.11], [2.53, -2.66, 48.99], [5.81, -1.72, 48.63], [4.44, -3.23, 48.32], [12.98, -1.22, 48.38], [1.57, -1.56, 47.43], [15.99, -0.68, 47.48], [14.63, -2.17, 47.22], [4.15, -4.61, 46.8], [5.17, -0.79, 46.65], [13.76, -0.49, 45.9], [1.68, -2.55, 45.56], [3.74, -3.12, 45.44], [2.92, -0.6, 45.11], [4.69, -1.47, 44.72], [14.24, 2.09, 44.26], [3.75, -5.51, 44.14], [13.62, -1.49, 43.91], [15.27, -0.12, 43.58], [3.33, -4.04, 42.72], [4.3, -2.09, 42.72], [14.42, 1.4, 42.27], [2.01, -0.43, 42.14], [5.28, -4.61, 42.07], [16.66, -2.0, 41.12], [2.28, -2.79, 41.05], [3.6, -1.22, 40.92], [5.87, -2.26, 40.47], [4.88, -5.98, 40.46], [14.52, -1.96, 39.6], [2.43, -4.0, 39.28], [4.46, -4.5, 39.05], [3.79, -1.91, 38.93], [5.49, -2.88, 38.47], [15.11, 0.78, 38.07], [6.44, -1.23, 37.75], [2.61, -0.67, 37.62], [16.04, -1.6, 37.28], [5.0, -3.56, 36.54], [4.06, -5.41, 36.39], [15.16, 0.08, 35.97], [13.8, -1.41, 35.7], [2.72, -1.67, 35.76], [3.05, -4.31, 34.81], [5.68, -1.14, 34.88], [4.36, -2.67, 34.62], [1.77, -0.56, 34.22], [14.55, 0.99, 33.97], [3.44, -1.07, 33.18], [3.18, -5.41, 33.04], [13.0, -1.49, 32.66], [4.42, -3.4, 32.52], [14.15, 0.23, 32.07], [15.83, -0.8, 31.74], [1.39, -1.62, 31.18], [3.42, -2.22, 31.13], [4.78, -0.64, 30.55], [0.92, -0.11, 29.86], [13.87, -0.78, 30.11], [15.77, -1.34, 29.6], [3.24, -3.24, 29.31], [2.63, 0.03, 28.47]], "relaxed_positions_A": [[7.8, -2.29, 6.64], [5.93, -3.37, 8.82], [15.63, -0.03, 8.73], [5.87, -1.14, 10.15], [3.94, -4.52, 10.1], [3.91, -2.28, 11.43], [7.86, -2.26, 11.45], [1.96, -3.4, 13.75], [5.88, -3.4, 13.75], [5.88, -1.13, 16.06], [3.92, -4.53, 16.06], [7.85, -2.26, 17.39], [3.92, -2.26, 17.39], [5.88, -3.4, 18.72], [1.96, -3.4, 18.72], [3.92, -4.53, 21.03], [5.88, -1.13, 21.03], [7.9, -2.31, 23.23], [3.84, -2.32, 23.29], [9.79, -3.43, 24.66], [5.93, -3.44, 24.47], [7.86, -4.56, 25.98], [3.75, -4.51, 26.2], [5.93, -3.08, 27.98], [5.84, 1.11, 6.64], [3.97, 0.02, 8.82], [13.67, 3.36, 8.73], [7.83, -4.54, 10.15], [1.98, -1.12, 10.1], [5.87, -5.67, 11.43], [5.9, 1.14, 11.45], [0.0, 0.0, 13.75], [3.92, 0.0, 13.75], [7.85, -4.53, 16.06], [1.96, -1.13, 16.06], [5.88, 1.13, 17.39], [5.88, -5.66, 17.39], [3.92, 0.0, 18.72], [0.0, 0.0, 18.72], [1.96, -1.13, 21.03], [7.85, -4.53, 21.03], [5.86, 1.14, 23.23], [5.82, -5.67, 23.36], [7.87, -0.04, 24.53], [3.91, 0.01, 24.57], [5.89, -1.21, 25.65], [2.08, -1.02, 26.14], [6.02, 0.71, 27.8], [13.68, 1.11, 6.64], [11.82, 0.02, 8.82], [7.79, -0.03, 8.73], [11.75, 2.26, 10.15], [9.82, -1.12, 10.1], [9.79, 1.12, 11.43], [13.75, 1.14, 11.45], [7.85, 0.0, 13.75], [11.77, 0.0, 13.75], [11.77, 2.26, 16.06], [9.81, -1.13, 16.06], [13.73, 1.13, 17.39], [9.81, 1.13, 17.39], [11.77, 0.0, 18.72], [7.85, 0.0, 18.72], [9.81, -1.13, 21.03], [11.77, 2.26, 21.03], [13.68, 1.2, 23.56], [9.88, 1.14, 23.38], [1.97, -3.35, 24.74], [11.72, 0.02, 24.8], [13.78, -1.09, 26.16], [9.7, -1.19, 26.1], [13.77, 1.39, 28.11], [15.64, -2.29, 6.64], [13.78, -3.37, 8.82], [9.75, -3.43, 8.73], [13.71, -1.14, 10.15], [11.78, -4.52, 10.1], [11.75, -2.28, 11.43], [15.71, -2.26, 11.45], [9.81, -3.4, 13.75], [13.73, -3.4, 13.75], [13.73, -1.13, 16.06], [11.77, -4.53, 16.06], [15.69, -2.26, 17.39], [11.77, -2.26, 17.39], [13.73, -3.4, 18.72], [9.81, -3.4, 18.72], [11.77, -4.53, 21.03], [13.73, -1.13, 21.03], [15.67, -2.24, 23.42], [11.78, -2.2, 23.41], [3.88, -6.71, 24.82], [13.72, -3.37, 24.69], [11.64, 2.5, 26.32], [11.73, -4.61, 25.83], [11.81, -2.6, 28.0], [9.44, 1.87, 53.84], [12.8, -2.0, 53.81], [8.3, 0.35, 53.3], [10.15, -0.62, 52.98], [11.15, 1.22, 52.82], [13.09, 0.86, 52.41], [12.7, -3.33, 52.21], [14.66, -3.92, 51.69], [8.22, -0.2, 51.3], [15.77, -2.41, 51.02], [17.54, -3.29, 50.75], [10.91, 0.46, 50.43], [12.93, -0.1, 50.15], [12.61, -4.46, 49.92], [15.36, -3.13, 49.11], [10.39, 1.86, 48.98], [13.67, 2.8, 48.62], [12.3, 1.29, 48.31], [7.11, -0.1, 48.37], [13.36, -3.83, 47.42], [10.12, 0.44, 47.47], [8.76, -1.04, 47.21], [12.01, -0.09, 46.79], [16.96, -3.07, 46.64], [7.89, 0.63, 45.9], [9.54, 1.97, 45.55], [11.6, 1.39, 45.43], [14.7, -2.88, 45.11], [12.55, 3.05, 44.71], [12.29, -3.59, 44.25], [11.61, -0.99, 44.13], [7.75, -0.37, 43.9], [9.4, 1.0, 43.58], [11.19, 0.48, 42.71], [12.16, 2.43, 42.71], [12.47, -4.27, 42.26], [13.79, -2.7, 42.13], [13.14, -0.1, 42.06], [10.79, -0.88, 41.11], [10.14, 1.72, 41.04], [15.38, -3.5, 40.91], [13.74, 2.26, 40.46], [12.74, -1.46, 40.46], [8.65, -0.84, 39.59], [10.29, 0.52, 39.27], [12.32, 0.02, 39.04], [11.65, 2.61, 38.92], [13.35, 1.63, 38.46], [9.24, 1.9, 38.07], [0.57, -0.11, 37.74], [14.4, -2.95, 37.62], [10.16, -0.48, 37.27], [12.86, 0.96, 36.53], [11.92, -0.89, 36.38], [9.29, 1.2, 35.96], [7.93, -0.29, 35.69], [14.5, -3.94, 35.75], [10.95, 0.25, 34.8], [17.5, -3.45, 34.89], [12.24, 1.86, 34.54], [13.55, -2.83, 34.2], [12.57, -4.63, 34.04], [15.24, -3.35, 33.17], [10.95, -0.87, 33.02], [7.13, -0.2, 32.94], [12.4, 1.12, 32.39], [8.14, 1.39, 32.17], [9.93, 0.53, 31.88], [13.14, -3.93, 31.2], [11.25, 2.29, 31.11], [16.59, -3.01, 30.46], [12.5, -2.2, 30.48], [7.76, 0.52, 30.38], [9.62, -0.1, 29.82], [10.87, 1.27, 29.26], [15.6, -2.04, 27.73], [7.48, -3.8, 53.84], [6.91, -0.86, 53.81], [6.34, -5.31, 53.3], [4.27, 0.51, 52.98], [9.19, -4.45, 52.82], [11.13, -4.8, 52.41], [6.82, -2.2, 52.21], [8.78, -2.79, 51.69], [6.26, -5.86, 51.3], [9.89, -1.28, 51.02], [11.65, -2.15, 50.75], [8.94, -5.2, 50.43], [7.04, 1.03, 50.15], [6.72, -3.33, 49.92], [9.47, -1.99, 49.11], [8.43, -3.8, 48.98], [11.71, -2.86, 48.62], [10.34, -4.37, 48.31], [5.15, -5.76, 48.37], [7.47, -2.7, 47.42], [8.16, -5.22, 47.47], [2.87, 0.09, 47.21], [6.13, 1.04, 46.79], [11.07, -1.94, 46.64], [5.92, -5.03, 45.9], [7.58, -3.7, 45.55], [9.63, -4.27, 45.43], [8.81, -1.74, 45.11], [10.59, -2.61, 44.71], [6.41, -2.45, 44.25], [5.73, 0.14, 44.13], [5.79, -6.03, 43.9], [7.44, -4.66, 43.58], [9.23, -5.18, 42.71], [10.2, -3.23, 42.71], [6.58, -3.14, 42.26], [7.91, -1.57, 42.13], [7.26, 1.04, 42.06], [4.9, 0.25, 41.11], [8.18, -3.94, 41.04], [9.5, -2.37, 40.91], [11.77, -3.41, 40.46], [6.85, -0.33, 40.46], [2.76, 0.29, 39.59], [8.33, -5.14, 39.27], [6.44, 1.15, 39.04], [9.69, -3.05, 38.92], [11.39, -4.03, 38.46], [7.28, -3.76, 38.07], [12.34, -2.37, 37.74], [8.51, -1.81, 37.62], [4.28, 0.65, 37.27], [10.9, -4.7, 36.53], [6.04, 0.24, 36.38], [7.33, -4.46, 35.96], [5.97, -5.95, 35.69], [8.62, -2.81, 35.75], [8.97, -5.44, 34.79], [11.61, -2.26, 34.83], [10.25, -3.78, 34.59], [7.6, -1.7, 34.23], [6.65, -3.52, 34.04], [9.27, -2.16, 33.24], [5.1, 0.25, 32.97], [5.19, -5.95, 32.86], [10.42, -4.36, 32.47], [6.17, -4.26, 32.14], [7.95, -5.16, 31.86], [7.07, -2.57, 31.34], [9.09, -3.27, 31.26], [10.54, -1.71, 30.84], [6.73, -1.24, 29.74], [5.81, -5.15, 30.35], [7.71, -5.76, 29.75], [8.71, -4.12, 29.42], [8.63, -1.2, 28.53], [1.6, -2.66, 53.84], [4.95, -6.52, 53.81], [14.18, -0.78, 53.3], [16.04, -1.75, 52.98], [3.3, -3.31, 52.82], [5.25, -3.67, 52.41], [0.93, -1.07, 52.21], [2.9, -1.66, 51.69], [14.1, -1.33, 51.3], [4.01, -0.15, 51.02], [5.77, -1.02, 50.75], [3.06, -4.07, 50.43], [5.08, -4.63, 50.15], [14.57, 1.2, 49.92], [3.59, -0.86, 49.11], [2.54, -2.67, 48.98], [5.82, -1.73, 48.62], [4.45, -3.24, 48.31], [12.99, -1.23, 48.37], [1.59, -1.57, 47.42], [16.01, -0.69, 47.47], [14.64, -2.18, 47.21], [4.17, -4.62, 46.79], [5.19, -0.81, 46.64], [13.77, -0.5, 45.9], [1.7, -2.56, 45.55], [3.75, -3.14, 45.43], [2.93, -0.61, 45.11], [4.7, -1.48, 44.71], [14.25, 2.08, 44.25], [3.76, -5.52, 44.13], [13.64, -1.5, 43.9], [15.29, -0.13, 43.58], [3.35, -4.05, 42.71], [4.32, -2.1, 42.71], [14.43, 1.39, 42.26], [2.02, -0.44, 42.13], [5.3, -4.63, 42.06], [16.67, -2.02, 41.11], [2.3, -2.81, 41.04], [3.61, -1.24, 40.91], [5.89, -2.27, 40.46], [4.89, -5.99, 40.46], [14.53, -1.97, 39.59], [2.45, -4.01, 39.27], [4.48, -4.51, 39.04], [3.8, -1.92, 38.92], [5.5, -2.9, 38.46], [15.12, 0.77, 38.07], [6.46, -1.24, 37.74], [2.63, -0.68, 37.62], [16.05, -1.61, 37.27], [5.02, -3.57, 36.53], [4.08, -5.42, 36.38], [15.18, 0.07, 35.96], [13.81, -1.42, 35.69], [2.74, -1.68, 35.75], [3.07, -4.32, 34.81], [5.69, -1.17, 34.92], [4.36, -2.67, 34.58], [1.77, -0.57, 34.21], [14.55, 0.98, 33.97], [3.45, -1.06, 33.19], [3.18, -5.41, 32.99], [13.0, -1.49, 32.68], [4.44, -3.38, 32.51], [14.15, 0.24, 32.05], [15.84, -0.76, 31.74], [1.38, -1.57, 31.2], [3.41, -2.2, 31.12], [4.79, -0.61, 30.6], [0.91, -0.13, 29.79], [13.87, -0.75, 30.13], [15.77, -1.33, 29.56], [3.23, -3.22, 29.32], [2.63, 0.01, 28.46]], "largest_force_eV_per_A": 0.042}, "notes_on_the_results": {"warnings": ["Sr₂NBr's bare levels, and so the dipole, are those of its partly filled plane, and may be far from a real surface's. So may the line-up, where the crystals hardly bond.", "In r²SCAN's narrower gaps the two crystals' bands overlap, so charge that passes between them may make the offsets too small.", "The joined cell has rearranged, moving an atom of Br in Sr₂NBr by 3.9 Å and an atom of O in In₄Sn₃O₁₂ by 2.1 Å, and another search could end elsewhere.", "The crystals have begun to react or mix, and the values include that. These atoms have lost at least half of their shortest bonds to their own crystal, and are bonded to the other: 1 O of In₄Sn₃O₁₂ (from In to Sr).", "Alone, the slab of Sr₂NBr has rearranged, moving an atom of Br by 3.9 Å, much as in the joined cell. Its bare levels are that slab's, and the work is measured against it."]}, "run_times": ["structure search with the learned potential PET-MAD and D3 (324 atoms): 3,035 s on 16 vCPUs (AMD EPYC).", "r²SCAN+rVV10 potentials and edges of a bulk crystal in our DFT code, 2 runs (4 to 38 atoms): 6 to 14 s each on 16 vCPUs (AMD EPYC, Intel Xeon).", "HSE06 band edges of a bulk crystal in our DFT code (4 atoms): 7 s on 16 vCPUs (AMD EPYC).", "HSE06 band edges of a bulk crystal in our DFT code (38 atoms): 17 s on 60 vCPUs (AMD EPYC).", "r²SCAN+rVV10 relaxation of a slab in our DFT code, 7 runs (96 to 324 atoms): 74 to 2,116 s each on 16 vCPUs (AMD EPYC, Intel Xeon).", "r²SCAN+rVV10 single point of a slab in our DFT code, 3 runs (324 atoms): 457 to 522 s each on 60 vCPUs (AMD EPYC, Intel Xeon).", "r²SCAN+rVV10 single point of a slab in our DFT code, 4 runs (96 to 228 atoms): 97 to 342 s each on 16 vCPUs (AMD EPYC, Intel Xeon)."]}